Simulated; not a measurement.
{"series": "Thermal ALD from Mo(CO)6 and O3 and then H2", "what_changes": "the film or its face", "about": "These values are gathered from the members' own records, and the series may have further members that aren't given here. A pair of members is compared in the methods that have both. The methods disagree on it if two put it in opposite orders, each by more than any stated margin, and it's otherwise too close to tell if one is within that margin. Signs are counted likewise. A percentage is null where the mean size is within the margin. Agreement between methods doesn't show that they're right.", "quantities": [{"quantity": "the lowest temperature at which the precursor by itself goes on depositing its metal, or a carbide, nitride, oxide or phosphide of it, in K", "methods_and_checks": ["Our own mean-field simulations of thermal ALD on one face of the film, every 25 °C from 50 to 650 °C, with rate constants from plane-wave DFT: rev-vdW-DF2's structures and vibrations, and each functional's single points. Doses are 10 Pa of the precursor for 2 s and 100 Pa of each co-reactant for 10 s. optB88-vdW is close kin to rev-vdW-DF2, and RPBE has no dispersion, which can give a molecule a false barrier to landing. The model has only the film's own surface and buries free carbon only where a quantity says so, so it can miss the decomposition that ends a real window. It assumes that by-products never return, so that an uphill cycle can run, that a dose of Si or B limits itself, and that just one layer of a compound film can react in a cycle, and mixes freely. It also assumes that H and a co-reactant's own species don't crowd the precursor's, though in DFT's layers they do. Many windows rest on that, so a note gives rev-vdW-DF2's value with shared crowding where it differs. Each cycle has its own list of steps, whose choice can change a carbon-bearing precursor's growth hundreds of times, and decide whether there is any. A full layer can jam, since a step's products need their whole size in it, which can give a false lack of growth. Growth can be very sensitive to those sizes: making one residue 7% smaller cut one cycle's a hundredfold, and giving fragments that differ only in H their own sizes, in place of one, moved some onsets by over 200 K, in several functionals alike. Growth counts as the film's where it's near its composition, the precursor doesn't go on depositing with its residues, and no one foreign solid stays favoured, with over one atom a nm² of its foreign elements on the face, through all the doses (in unlimited growth, the precursor's) of the last cycle, or of most of the last ones where they swing. One usually is after some dose, so a real film may be impure. Growth doesn't count as self-limited where a longer dose of the precursor, or of a co-reactant with Al or Zn, was found to raise the deposit steeply, to several layers. All four functionals put every checked deposition from a halide, a carbonyl or RuO4 too far uphill, by about half of its enthalpy's mean size, so a lack of growth, or etching, may be false even where they agree. This model missed our pass mark against published processes (70% of each outcome right, and temperatures within 50 K, better than guessing their median and 75% in order). So did an earlier version, whose cases guided its changes. It ran at its own doses, on flat faces, and is fitted to no case, but wasn't built blind to any. Growth counted, self-limited or not, at any temperature that the paper tried, unless one foreign solid stayed favoured. The figures are rev-vdW-DF2's. Its new cases are too few for a pass. Of 6 processes that grew the metal, it grew it in 3, but all of those are just old cases with one more dose. In 6 that grew an oxide or a nitride, it grew no metal, but nothing else either. For 7 precursors, its temperatures of decomposition were a mean 219 K from the published ones (42% of the absolute temperature; +162 K with its sign), or 120 K (23%; +40 K) if their carbon can become graphite, against 85 K for guessing their median. Many of the published ones are only upper bounds, and one is disputed. On the old cases, which are no test of the changes, it grew the metal in 19 of the 24 that did (RPBE in 4, and rev-vdW-DF2 in 2 if every adsorbate crowds every other), and wrongly in 3 of the 11 that didn't. It was off by 78 K (16%; +58 K) in 18 lowest reported temperatures of growth, against 47 K for guessing, and by 267 K (50%; +255 K) in 8 of decomposition, or 126 K (24%; +37 K) with graphite, against 86 K. Temperatures outside 50 to 650 °C count as those ends, and without graphite 9 of the 15 precursors didn't decompose below 650 °C. Most of the processes that grew the metal burn the ligands of Ru, Rh or Ir, and none confirms the model's growth from a chloride, or of a silicide or an aluminide. The model also missed our pass mark on published processes for Co, Cu, Ni, Pt, W and four nitrides, with no silicide or aluminide among them. They were listed beforehand, but the model was then changed after runs on closely related cycles, and a few weren't calculated. In rev-vdW-DF2 it grew the metal in 13 of 15 that did (7 if every adsorbate crowds every other, and 4 in RPBE), though two of those were only a Cu precursor's own decomposition. The count stayed at 13 until more of nitrogen's steps were added, which made it 14, but that came after these results had been seen, so the gain is no test. It grew the metal in just 2 of 12 more that had been set aside as poorer tests. It grew a conducting nitride in 2 of 10 that did, and only from 450 °C. Of 28 that gave an oxide, another nitride or nothing, it wrongly grew the conductor in 11 (4 with that crowding), and nothing in 14. With O₂ or O₃ as the only co-reactant, all 12 processes of Co, Cu, Ni and W really gave oxides, but it gave the metal in 7. It was off by a mean 122 K (23% of the absolute temperature; +89 K with its sign) in 11 lowest reported temperatures of growth, most of all on the nitrides, against 79 K for guessing their median. In 11 temperatures of decomposition, many only bounds and none on Cu or Ni, it was off by 264 K (51%; +264 K), or 135 K (26%; +84 K) with graphite, against 66 K. Those figures count as 650 °C the 2 that didn't grow below that, and the 7 that didn't decompose (1 with graphite)."], "members": [{"member": "Mo(110)", "note": "Perhaps lower in RPBE. The precursor's carbon has no sink in the model's main runs, so any that stays shuts the face, and limits the growth by assumption. A lack of deposition by the precursor alone, or a window's upper end, is therefore no sign that it's stable. In the other limit, if its carbon can also become graphite with no barrier, which may be too easy, the precursor alone first goes on depositing at 125 °C in rev-vdW-DF2. Only bare C atoms and chains become graphite, so any other fragments can jam the face, and delay that by over 100 K. Near or below the simulated amounts of O*, DFT's layers rebuild the face or react, so their saturation is unsure, and a real face may go on reacting.", "rev-vdW-DF2": 398.0, "r²SCAN+rVV10": 423.0, "optB88-vdW": 398.0, "RPBE": 323.0}, {"member": "Mo(111)", "note": "At 175 to 200 °C in RPBE the deposit rises in step with the precursor's dose, though the precursor alone deposits almost nothing. That run has only the shared steps, and may crowd the precursor's own O, N or Si differently, so either result may be false. The precursor's carbon has no sink in the model's main runs, so any that stays shuts the face, and limits the growth by assumption. A lack of deposition by the precursor alone, or a window's upper end, is therefore no sign that it's stable. In the other limit, if its carbon can also become graphite with no barrier, which may be too easy, the precursor alone first goes on depositing at 100 °C in rev-vdW-DF2. Only bare C atoms and chains become graphite, so any other fragments can jam the face, and delay that by over 100 K. In r²SCAN+rVV10 the equations couldn't be integrated at some temperatures up to 400 °C, which count as giving no growth. Near or below the simulated amounts of O*, DFT's layers rebuild the face or react, so their saturation is unsure, and a real face may go on reacting.", "rev-vdW-DF2": 373.0, "r²SCAN+rVV10": 373.0, "optB88-vdW": 373.0, "RPBE": 498.0}, {"member": "Mo(321)", "note": "Perhaps lower in RPBE. In the model all sites are alike, and each fragment and top has the best place that was found, so on this face every site can act as the step's edge, and the terraces have no paths of their own. The precursor's carbon has no sink in the model's main runs, so any that stays shuts the face, and limits the growth by assumption. A lack of deposition by the precursor alone, or a window's upper end, is therefore no sign that it's stable. In the other limit, if its carbon can also become graphite with no barrier, which may be too easy, the precursor alone first goes on depositing at 100 °C in rev-vdW-DF2. Only bare C atoms and chains become graphite, so any other fragments can jam the face, and delay that by over 100 K. Near or below the simulated amounts of C* and O*, DFT's layers rebuild the face or react, so their saturation is unsure, and a real face may go on reacting.", "rev-vdW-DF2": 373.0, "r²SCAN+rVV10": 423.0, "optB88-vdW": 373.0, "RPBE": 323.0}], "agreement": {"margin": 25.0, "all methods but RPBE": {"on_each_member's_sign": {"agree": 3, "disagree": 0}, "on_each_pair's_order": {"agree": 0, "disagree": 0, "too_close_to_tell": 3}}, "all methods": {"on_each_member's_sign": {"agree": 3, "disagree": 0}, "on_each_pair's_order": {"agree": 0, "disagree": 2, "too_close_to_tell": 1}}, "r²SCAN+rVV10 against rev-vdW-DF2": {"on_each_member's_sign": {"agree": 3, "disagree": 0}, "on_each_pair's_order": {"agree": 0, "disagree": 0, "too_close_to_tell": 3}, "mean_difference": 25.0, "mean_absolute_difference_as_percent_of_the_mean_size": 6.6, "mean_absolute_difference_in_changes_between_members_as_percent_of_their_mean_size": null}, "optB88-vdW against rev-vdW-DF2": {"on_each_member's_sign": {"agree": 3, "disagree": 0}, "on_each_pair's_order": {"agree": 0, "disagree": 0, "too_close_to_tell": 3}, "mean_difference": 0.0, "mean_absolute_difference_as_percent_of_the_mean_size": 0.0, "mean_absolute_difference_in_changes_between_members_as_percent_of_their_mean_size": null}, "RPBE against rev-vdW-DF2": {"on_each_member's_sign": {"agree": 3, "disagree": 0}, "on_each_pair's_order": {"agree": 0, "disagree": 0, "too_close_to_tell": 3}, "mean_difference": 0.0, "mean_absolute_difference_as_percent_of_the_mean_size": 21.9, "mean_absolute_difference_in_changes_between_members_as_percent_of_their_mean_size": null}}}, {"quantity": "the lowest temperature at which one dose of the precursor by itself leaves a C atom a nm² in broken ligands, in K", "methods_and_checks": ["Our own mean-field simulations of thermal ALD on one face of the film, every 25 °C from 50 to 650 °C, with rate constants from plane-wave DFT: rev-vdW-DF2's structures and vibrations, and each functional's single points. Doses are 10 Pa of the precursor for 2 s and 100 Pa of each co-reactant for 10 s. optB88-vdW is close kin to rev-vdW-DF2, and RPBE has no dispersion, which can give a molecule a false barrier to landing. The model has only the film's own surface and buries free carbon only where a quantity says so, so it can miss the decomposition that ends a real window. It assumes that by-products never return, so that an uphill cycle can run, that a dose of Si or B limits itself, and that just one layer of a compound film can react in a cycle, and mixes freely. It also assumes that H and a co-reactant's own species don't crowd the precursor's, though in DFT's layers they do. Many windows rest on that, so a note gives rev-vdW-DF2's value with shared crowding where it differs. Each cycle has its own list of steps, whose choice can change a carbon-bearing precursor's growth hundreds of times, and decide whether there is any. A full layer can jam, since a step's products need their whole size in it, which can give a false lack of growth. Growth can be very sensitive to those sizes: making one residue 7% smaller cut one cycle's a hundredfold, and giving fragments that differ only in H their own sizes, in place of one, moved some onsets by over 200 K, in several functionals alike. Growth counts as the film's where it's near its composition, the precursor doesn't go on depositing with its residues, and no one foreign solid stays favoured, with over one atom a nm² of its foreign elements on the face, through all the doses (in unlimited growth, the precursor's) of the last cycle, or of most of the last ones where they swing. One usually is after some dose, so a real film may be impure. Growth doesn't count as self-limited where a longer dose of the precursor, or of a co-reactant with Al or Zn, was found to raise the deposit steeply, to several layers. All four functionals put every checked deposition from a halide, a carbonyl or RuO4 too far uphill, by about half of its enthalpy's mean size, so a lack of growth, or etching, may be false even where they agree. This model missed our pass mark against published processes (70% of each outcome right, and temperatures within 50 K, better than guessing their median and 75% in order). So did an earlier version, whose cases guided its changes. It ran at its own doses, on flat faces, and is fitted to no case, but wasn't built blind to any. Growth counted, self-limited or not, at any temperature that the paper tried, unless one foreign solid stayed favoured. The figures are rev-vdW-DF2's. Its new cases are too few for a pass. Of 6 processes that grew the metal, it grew it in 3, but all of those are just old cases with one more dose. In 6 that grew an oxide or a nitride, it grew no metal, but nothing else either. For 7 precursors, its temperatures of decomposition were a mean 219 K from the published ones (42% of the absolute temperature; +162 K with its sign), or 120 K (23%; +40 K) if their carbon can become graphite, against 85 K for guessing their median. Many of the published ones are only upper bounds, and one is disputed. On the old cases, which are no test of the changes, it grew the metal in 19 of the 24 that did (RPBE in 4, and rev-vdW-DF2 in 2 if every adsorbate crowds every other), and wrongly in 3 of the 11 that didn't. It was off by 78 K (16%; +58 K) in 18 lowest reported temperatures of growth, against 47 K for guessing, and by 267 K (50%; +255 K) in 8 of decomposition, or 126 K (24%; +37 K) with graphite, against 86 K. Temperatures outside 50 to 650 °C count as those ends, and without graphite 9 of the 15 precursors didn't decompose below 650 °C. Most of the processes that grew the metal burn the ligands of Ru, Rh or Ir, and none confirms the model's growth from a chloride, or of a silicide or an aluminide. The model also missed our pass mark on published processes for Co, Cu, Ni, Pt, W and four nitrides, with no silicide or aluminide among them. They were listed beforehand, but the model was then changed after runs on closely related cycles, and a few weren't calculated. In rev-vdW-DF2 it grew the metal in 13 of 15 that did (7 if every adsorbate crowds every other, and 4 in RPBE), though two of those were only a Cu precursor's own decomposition. The count stayed at 13 until more of nitrogen's steps were added, which made it 14, but that came after these results had been seen, so the gain is no test. It grew the metal in just 2 of 12 more that had been set aside as poorer tests. It grew a conducting nitride in 2 of 10 that did, and only from 450 °C. Of 28 that gave an oxide, another nitride or nothing, it wrongly grew the conductor in 11 (4 with that crowding), and nothing in 14. With O₂ or O₃ as the only co-reactant, all 12 processes of Co, Cu, Ni and W really gave oxides, but it gave the metal in 7. It was off by a mean 122 K (23% of the absolute temperature; +89 K with its sign) in 11 lowest reported temperatures of growth, most of all on the nitrides, against 79 K for guessing their median. In 11 temperatures of decomposition, many only bounds and none on Cu or Ni, it was off by 264 K (51%; +264 K), or 135 K (26%; +84 K) with graphite, against 66 K. Those figures count as 650 °C the 2 that didn't grow below that, and the 7 that didn't decompose (1 with graphite)."], "members": [{"member": "Mo(110)", "note": "The precursor's carbon has no sink in the model's main runs, so any that stays shuts the face, and limits the growth by assumption. A lack of deposition by the precursor alone, or a window's upper end, is therefore no sign that it's stable. In the other limit, if its carbon can also become graphite with no barrier, which may be too easy, the precursor alone first goes on depositing at 125 °C in rev-vdW-DF2. Only bare C atoms and chains become graphite, so any other fragments can jam the face, and delay that by over 100 K. Near or below the simulated amounts of O*, DFT's layers rebuild the face or react, so their saturation is unsure, and a real face may go on reacting.", "rev-vdW-DF2": 473.0, "r²SCAN+rVV10": 523.0, "optB88-vdW": 448.0, "RPBE": 398.0}, {"member": "Mo(111)", "note": "At 175 to 200 °C in RPBE the deposit rises in step with the precursor's dose, though the precursor alone deposits almost nothing. That run has only the shared steps, and may crowd the precursor's own O, N or Si differently, so either result may be false. The precursor's carbon has no sink in the model's main runs, so any that stays shuts the face, and limits the growth by assumption. A lack of deposition by the precursor alone, or a window's upper end, is therefore no sign that it's stable. In the other limit, if its carbon can also become graphite with no barrier, which may be too easy, the precursor alone first goes on depositing at 100 °C in rev-vdW-DF2. Only bare C atoms and chains become graphite, so any other fragments can jam the face, and delay that by over 100 K. In r²SCAN+rVV10 the equations couldn't be integrated at some temperatures up to 400 °C, which count as giving no growth. Near or below the simulated amounts of O*, DFT's layers rebuild the face or react, so their saturation is unsure, and a real face may go on reacting.", "rev-vdW-DF2": 373.0, "r²SCAN+rVV10": 373.0, "optB88-vdW": 373.0, "RPBE": 398.0}, {"member": "Mo(321)", "note": "Perhaps lower in RPBE. In the model all sites are alike, and each fragment and top has the best place that was found, so on this face every site can act as the step's edge, and the terraces have no paths of their own. The precursor's carbon has no sink in the model's main runs, so any that stays shuts the face, and limits the growth by assumption. A lack of deposition by the precursor alone, or a window's upper end, is therefore no sign that it's stable. In the other limit, if its carbon can also become graphite with no barrier, which may be too easy, the precursor alone first goes on depositing at 100 °C in rev-vdW-DF2. Only bare C atoms and chains become graphite, so any other fragments can jam the face, and delay that by over 100 K. Near or below the simulated amounts of C* and O*, DFT's layers rebuild the face or react, so their saturation is unsure, and a real face may go on reacting.", "rev-vdW-DF2": 348.0, "r²SCAN+rVV10": 373.0, "optB88-vdW": 348.0, "RPBE": 323.0}], "agreement": {"margin": 25.0, "all methods but RPBE": {"on_each_member's_sign": {"agree": 3, "disagree": 0}, "on_each_pair's_order": {"agree": 2, "disagree": 0, "too_close_to_tell": 1}}, "all methods": {"on_each_member's_sign": {"agree": 3, "disagree": 0}, "on_each_pair's_order": {"agree": 1, "disagree": 0, "too_close_to_tell": 2}}, "r²SCAN+rVV10 against rev-vdW-DF2": {"on_each_member's_sign": {"agree": 3, "disagree": 0}, "on_each_pair's_order": {"agree": 2, "disagree": 0, "too_close_to_tell": 1}, "mean_difference": 25.0, "mean_absolute_difference_as_percent_of_the_mean_size": 6.3, "mean_absolute_difference_in_changes_between_members_as_percent_of_their_mean_size": 40.0}, "optB88-vdW against rev-vdW-DF2": {"on_each_member's_sign": {"agree": 3, "disagree": 0}, "on_each_pair's_order": {"agree": 2, "disagree": 0, "too_close_to_tell": 1}, "mean_difference": -8.33, "mean_absolute_difference_as_percent_of_the_mean_size": 2.1, "mean_absolute_difference_in_changes_between_members_as_percent_of_their_mean_size": 20.0}, "RPBE against rev-vdW-DF2": {"on_each_member's_sign": {"agree": 3, "disagree": 0}, "on_each_pair's_order": {"agree": 1, "disagree": 0, "too_close_to_tell": 2}, "mean_difference": -25.0, "mean_absolute_difference_as_percent_of_the_mean_size": 10.5, "mean_absolute_difference_in_changes_between_members_as_percent_of_their_mean_size": 80.0}}}, {"quantity": "the lowest temperature at which the precursor by itself goes on depositing if its carbon can also become graphite with no barrier, in K", "methods_and_checks": ["Our own mean-field simulations of thermal ALD on one face of the film, every 25 °C from 50 to 650 °C, with rate constants from plane-wave DFT: rev-vdW-DF2's structures and vibrations, and each functional's single points. Doses are 10 Pa of the precursor for 2 s and 100 Pa of each co-reactant for 10 s. optB88-vdW is close kin to rev-vdW-DF2, and RPBE has no dispersion, which can give a molecule a false barrier to landing. The model has only the film's own surface and buries free carbon only where a quantity says so, so it can miss the decomposition that ends a real window. It assumes that by-products never return, so that an uphill cycle can run, that a dose of Si or B limits itself, and that just one layer of a compound film can react in a cycle, and mixes freely. It also assumes that H and a co-reactant's own species don't crowd the precursor's, though in DFT's layers they do. Many windows rest on that, so a note gives rev-vdW-DF2's value with shared crowding where it differs. Each cycle has its own list of steps, whose choice can change a carbon-bearing precursor's growth hundreds of times, and decide whether there is any. A full layer can jam, since a step's products need their whole size in it, which can give a false lack of growth. Growth can be very sensitive to those sizes: making one residue 7% smaller cut one cycle's a hundredfold, and giving fragments that differ only in H their own sizes, in place of one, moved some onsets by over 200 K, in several functionals alike. Growth counts as the film's where it's near its composition, the precursor doesn't go on depositing with its residues, and no one foreign solid stays favoured, with over one atom a nm² of its foreign elements on the face, through all the doses (in unlimited growth, the precursor's) of the last cycle, or of most of the last ones where they swing. One usually is after some dose, so a real film may be impure. Growth doesn't count as self-limited where a longer dose of the precursor, or of a co-reactant with Al or Zn, was found to raise the deposit steeply, to several layers. All four functionals put every checked deposition from a halide, a carbonyl or RuO4 too far uphill, by about half of its enthalpy's mean size, so a lack of growth, or etching, may be false even where they agree. This model missed our pass mark against published processes (70% of each outcome right, and temperatures within 50 K, better than guessing their median and 75% in order). So did an earlier version, whose cases guided its changes. It ran at its own doses, on flat faces, and is fitted to no case, but wasn't built blind to any. Growth counted, self-limited or not, at any temperature that the paper tried, unless one foreign solid stayed favoured. The figures are rev-vdW-DF2's. Its new cases are too few for a pass. Of 6 processes that grew the metal, it grew it in 3, but all of those are just old cases with one more dose. In 6 that grew an oxide or a nitride, it grew no metal, but nothing else either. For 7 precursors, its temperatures of decomposition were a mean 219 K from the published ones (42% of the absolute temperature; +162 K with its sign), or 120 K (23%; +40 K) if their carbon can become graphite, against 85 K for guessing their median. Many of the published ones are only upper bounds, and one is disputed. On the old cases, which are no test of the changes, it grew the metal in 19 of the 24 that did (RPBE in 4, and rev-vdW-DF2 in 2 if every adsorbate crowds every other), and wrongly in 3 of the 11 that didn't. It was off by 78 K (16%; +58 K) in 18 lowest reported temperatures of growth, against 47 K for guessing, and by 267 K (50%; +255 K) in 8 of decomposition, or 126 K (24%; +37 K) with graphite, against 86 K. Temperatures outside 50 to 650 °C count as those ends, and without graphite 9 of the 15 precursors didn't decompose below 650 °C. Most of the processes that grew the metal burn the ligands of Ru, Rh or Ir, and none confirms the model's growth from a chloride, or of a silicide or an aluminide. The model also missed our pass mark on published processes for Co, Cu, Ni, Pt, W and four nitrides, with no silicide or aluminide among them. They were listed beforehand, but the model was then changed after runs on closely related cycles, and a few weren't calculated. In rev-vdW-DF2 it grew the metal in 13 of 15 that did (7 if every adsorbate crowds every other, and 4 in RPBE), though two of those were only a Cu precursor's own decomposition. The count stayed at 13 until more of nitrogen's steps were added, which made it 14, but that came after these results had been seen, so the gain is no test. It grew the metal in just 2 of 12 more that had been set aside as poorer tests. It grew a conducting nitride in 2 of 10 that did, and only from 450 °C. Of 28 that gave an oxide, another nitride or nothing, it wrongly grew the conductor in 11 (4 with that crowding), and nothing in 14. With O₂ or O₃ as the only co-reactant, all 12 processes of Co, Cu, Ni and W really gave oxides, but it gave the metal in 7. It was off by a mean 122 K (23% of the absolute temperature; +89 K with its sign) in 11 lowest reported temperatures of growth, most of all on the nitrides, against 79 K for guessing their median. In 11 temperatures of decomposition, many only bounds and none on Cu or Ni, it was off by 264 K (51%; +264 K), or 135 K (26%; +84 K) with graphite, against 66 K. Those figures count as 650 °C the 2 that didn't grow below that, and the 7 that didn't decompose (1 with graphite)."], "members": [{"member": "Mo(110)", "note": "Perhaps lower in RPBE. The precursor's carbon has no sink in the model's main runs, so any that stays shuts the face, and limits the growth by assumption. A lack of deposition by the precursor alone, or a window's upper end, is therefore no sign that it's stable. In the other limit, if its carbon can also become graphite with no barrier, which may be too easy, the precursor alone first goes on depositing at 125 °C in rev-vdW-DF2. Only bare C atoms and chains become graphite, so any other fragments can jam the face, and delay that by over 100 K. Near or below the simulated amounts of O*, DFT's layers rebuild the face or react, so their saturation is unsure, and a real face may go on reacting.", "rev-vdW-DF2": 398.0, "r²SCAN+rVV10": 423.0, "optB88-vdW": 398.0, "RPBE": 323.0}, {"member": "Mo(111)", "note": "At 175 to 200 °C in RPBE the deposit rises in step with the precursor's dose, though the precursor alone deposits almost nothing. That run has only the shared steps, and may crowd the precursor's own O, N or Si differently, so either result may be false. The precursor's carbon has no sink in the model's main runs, so any that stays shuts the face, and limits the growth by assumption. A lack of deposition by the precursor alone, or a window's upper end, is therefore no sign that it's stable. In the other limit, if its carbon can also become graphite with no barrier, which may be too easy, the precursor alone first goes on depositing at 100 °C in rev-vdW-DF2. Only bare C atoms and chains become graphite, so any other fragments can jam the face, and delay that by over 100 K. In r²SCAN+rVV10 the equations couldn't be integrated at some temperatures up to 400 °C, which count as giving no growth. Near or below the simulated amounts of O*, DFT's layers rebuild the face or react, so their saturation is unsure, and a real face may go on reacting.", "rev-vdW-DF2": 373.0, "r²SCAN+rVV10": 373.0, "optB88-vdW": 373.0, "RPBE": 498.0}, {"member": "Mo(321)", "note": "Perhaps lower in RPBE. In the model all sites are alike, and each fragment and top has the best place that was found, so on this face every site can act as the step's edge, and the terraces have no paths of their own. The precursor's carbon has no sink in the model's main runs, so any that stays shuts the face, and limits the growth by assumption. A lack of deposition by the precursor alone, or a window's upper end, is therefore no sign that it's stable. In the other limit, if its carbon can also become graphite with no barrier, which may be too easy, the precursor alone first goes on depositing at 100 °C in rev-vdW-DF2. Only bare C atoms and chains become graphite, so any other fragments can jam the face, and delay that by over 100 K. Near or below the simulated amounts of C* and O*, DFT's layers rebuild the face or react, so their saturation is unsure, and a real face may go on reacting.", "rev-vdW-DF2": 373.0, "r²SCAN+rVV10": 423.0, "optB88-vdW": 373.0, "RPBE": 323.0}], "agreement": {"margin": 25.0, "all methods but RPBE": {"on_each_member's_sign": {"agree": 3, "disagree": 0}, "on_each_pair's_order": {"agree": 0, "disagree": 0, "too_close_to_tell": 3}}, "all methods": {"on_each_member's_sign": {"agree": 3, "disagree": 0}, "on_each_pair's_order": {"agree": 0, "disagree": 2, "too_close_to_tell": 1}}, "r²SCAN+rVV10 against rev-vdW-DF2": {"on_each_member's_sign": {"agree": 3, "disagree": 0}, "on_each_pair's_order": {"agree": 0, "disagree": 0, "too_close_to_tell": 3}, "mean_difference": 25.0, "mean_absolute_difference_as_percent_of_the_mean_size": 6.6, "mean_absolute_difference_in_changes_between_members_as_percent_of_their_mean_size": null}, "optB88-vdW against rev-vdW-DF2": {"on_each_member's_sign": {"agree": 3, "disagree": 0}, "on_each_pair's_order": {"agree": 0, "disagree": 0, "too_close_to_tell": 3}, "mean_difference": 0.0, "mean_absolute_difference_as_percent_of_the_mean_size": 0.0, "mean_absolute_difference_in_changes_between_members_as_percent_of_their_mean_size": null}, "RPBE against rev-vdW-DF2": {"on_each_member's_sign": {"agree": 3, "disagree": 0}, "on_each_pair's_order": {"agree": 0, "disagree": 0, "too_close_to_tell": 3}, "mean_difference": 0.0, "mean_absolute_difference_as_percent_of_the_mean_size": 21.9, "mean_absolute_difference_in_changes_between_members_as_percent_of_their_mean_size": null}}}, {"quantity": "the width of the film's window of self-limited growth up to 400 °C, in K (25 for each temperature in it)", "methods_and_checks": ["Our own mean-field simulations of thermal ALD on one face of the film, every 25 °C from 50 to 650 °C, with rate constants from plane-wave DFT: rev-vdW-DF2's structures and vibrations, and each functional's single points. Doses are 10 Pa of the precursor for 2 s and 100 Pa of each co-reactant for 10 s. optB88-vdW is close kin to rev-vdW-DF2, and RPBE has no dispersion, which can give a molecule a false barrier to landing. The model has only the film's own surface and buries free carbon only where a quantity says so, so it can miss the decomposition that ends a real window. It assumes that by-products never return, so that an uphill cycle can run, that a dose of Si or B limits itself, and that just one layer of a compound film can react in a cycle, and mixes freely. It also assumes that H and a co-reactant's own species don't crowd the precursor's, though in DFT's layers they do. Many windows rest on that, so a note gives rev-vdW-DF2's value with shared crowding where it differs. Each cycle has its own list of steps, whose choice can change a carbon-bearing precursor's growth hundreds of times, and decide whether there is any. A full layer can jam, since a step's products need their whole size in it, which can give a false lack of growth. Growth can be very sensitive to those sizes: making one residue 7% smaller cut one cycle's a hundredfold, and giving fragments that differ only in H their own sizes, in place of one, moved some onsets by over 200 K, in several functionals alike. Growth counts as the film's where it's near its composition, the precursor doesn't go on depositing with its residues, and no one foreign solid stays favoured, with over one atom a nm² of its foreign elements on the face, through all the doses (in unlimited growth, the precursor's) of the last cycle, or of most of the last ones where they swing. One usually is after some dose, so a real film may be impure. Growth doesn't count as self-limited where a longer dose of the precursor, or of a co-reactant with Al or Zn, was found to raise the deposit steeply, to several layers. All four functionals put every checked deposition from a halide, a carbonyl or RuO4 too far uphill, by about half of its enthalpy's mean size, so a lack of growth, or etching, may be false even where they agree. This model missed our pass mark against published processes (70% of each outcome right, and temperatures within 50 K, better than guessing their median and 75% in order). So did an earlier version, whose cases guided its changes. It ran at its own doses, on flat faces, and is fitted to no case, but wasn't built blind to any. Growth counted, self-limited or not, at any temperature that the paper tried, unless one foreign solid stayed favoured. The figures are rev-vdW-DF2's. Its new cases are too few for a pass. Of 6 processes that grew the metal, it grew it in 3, but all of those are just old cases with one more dose. In 6 that grew an oxide or a nitride, it grew no metal, but nothing else either. For 7 precursors, its temperatures of decomposition were a mean 219 K from the published ones (42% of the absolute temperature; +162 K with its sign), or 120 K (23%; +40 K) if their carbon can become graphite, against 85 K for guessing their median. Many of the published ones are only upper bounds, and one is disputed. On the old cases, which are no test of the changes, it grew the metal in 19 of the 24 that did (RPBE in 4, and rev-vdW-DF2 in 2 if every adsorbate crowds every other), and wrongly in 3 of the 11 that didn't. It was off by 78 K (16%; +58 K) in 18 lowest reported temperatures of growth, against 47 K for guessing, and by 267 K (50%; +255 K) in 8 of decomposition, or 126 K (24%; +37 K) with graphite, against 86 K. Temperatures outside 50 to 650 °C count as those ends, and without graphite 9 of the 15 precursors didn't decompose below 650 °C. Most of the processes that grew the metal burn the ligands of Ru, Rh or Ir, and none confirms the model's growth from a chloride, or of a silicide or an aluminide. The model also missed our pass mark on published processes for Co, Cu, Ni, Pt, W and four nitrides, with no silicide or aluminide among them. They were listed beforehand, but the model was then changed after runs on closely related cycles, and a few weren't calculated. In rev-vdW-DF2 it grew the metal in 13 of 15 that did (7 if every adsorbate crowds every other, and 4 in RPBE), though two of those were only a Cu precursor's own decomposition. The count stayed at 13 until more of nitrogen's steps were added, which made it 14, but that came after these results had been seen, so the gain is no test. It grew the metal in just 2 of 12 more that had been set aside as poorer tests. It grew a conducting nitride in 2 of 10 that did, and only from 450 °C. Of 28 that gave an oxide, another nitride or nothing, it wrongly grew the conductor in 11 (4 with that crowding), and nothing in 14. With O₂ or O₃ as the only co-reactant, all 12 processes of Co, Cu, Ni and W really gave oxides, but it gave the metal in 7. It was off by a mean 122 K (23% of the absolute temperature; +89 K with its sign) in 11 lowest reported temperatures of growth, most of all on the nitrides, against 79 K for guessing their median. In 11 temperatures of decomposition, many only bounds and none on Cu or Ni, it was off by 264 K (51%; +264 K), or 135 K (26%; +84 K) with graphite, against 66 K. Those figures count as 650 °C the 2 that didn't grow below that, and the 7 that didn't decompose (1 with graphite)."], "members": [{"member": "Mo(110)", "note": "The precursor's carbon has no sink in the model's main runs, so any that stays shuts the face, and limits the growth by assumption. A lack of deposition by the precursor alone, or a window's upper end, is therefore no sign that it's stable. In the other limit, if its carbon can also become graphite with no barrier, which may be too easy, the precursor alone first goes on depositing at 125 °C in rev-vdW-DF2. Only bare C atoms and chains become graphite, so any other fragments can jam the face, and delay that by over 100 K. Near or below the simulated amounts of O*, DFT's layers rebuild the face or react, so their saturation is unsure, and a real face may go on reacting.", "rev-vdW-DF2": 0.0, "r²SCAN+rVV10": 0.0, "optB88-vdW": 0.0, "RPBE": 0.0}, {"member": "Mo(111)", "note": "At 175 to 200 °C in RPBE the deposit rises in step with the precursor's dose, though the precursor alone deposits almost nothing. That run has only the shared steps, and may crowd the precursor's own O, N or Si differently, so either result may be false. The precursor's carbon has no sink in the model's main runs, so any that stays shuts the face, and limits the growth by assumption. A lack of deposition by the precursor alone, or a window's upper end, is therefore no sign that it's stable. In the other limit, if its carbon can also become graphite with no barrier, which may be too easy, the precursor alone first goes on depositing at 100 °C in rev-vdW-DF2. Only bare C atoms and chains become graphite, so any other fragments can jam the face, and delay that by over 100 K. In r²SCAN+rVV10 the equations couldn't be integrated at some temperatures up to 400 °C, which count as giving no growth. MoO3 leaves as fast as its vapour pressure in the model allows at 625 to 650 °C in rev-vdW-DF2; 300 to 375 °C in RPBE. That rate is an upper bound, and the pressure can be several powers of ten off, so any etching, onset or end of growth there is unsure. Near or below the simulated amounts of O*, DFT's layers rebuild the face or react, so their saturation is unsure, and a real face may go on reacting.", "rev-vdW-DF2": 0.0, "r²SCAN+rVV10": 0.0, "optB88-vdW": 0.0, "RPBE": 0.0}, {"member": "Mo(321)", "note": "In the model all sites are alike, and each fragment and top has the best place that was found, so on this face every site can act as the step's edge, and the terraces have no paths of their own. The precursor's carbon has no sink in the model's main runs, so any that stays shuts the face, and limits the growth by assumption. A lack of deposition by the precursor alone, or a window's upper end, is therefore no sign that it's stable. In the other limit, if its carbon can also become graphite with no barrier, which may be too easy, the precursor alone first goes on depositing at 100 °C in rev-vdW-DF2. Only bare C atoms and chains become graphite, so any other fragments can jam the face, and delay that by over 100 K. MoO3 leaves as fast as its vapour pressure in the model allows at 300 to 375 °C in RPBE. That rate is an upper bound, and the pressure can be several powers of ten off, so any etching, onset or end of growth there is unsure. Near or below the simulated amounts of C* and O*, DFT's layers rebuild the face or react, so their saturation is unsure, and a real face may go on reacting.", "rev-vdW-DF2": 0.0, "r²SCAN+rVV10": 0.0, "optB88-vdW": 0.0, "RPBE": 0.0}], "agreement": {"margin": 25.0, "all methods but RPBE": {"on_each_member's_sign": {"agree": 0, "disagree": 0, "too_close_to_tell": 3}, "on_each_pair's_order": {"agree": 0, "disagree": 0, "too_close_to_tell": 3}}, "all methods": {"on_each_member's_sign": {"agree": 0, "disagree": 0, "too_close_to_tell": 3}, "on_each_pair's_order": {"agree": 0, "disagree": 0, "too_close_to_tell": 3}}, "r²SCAN+rVV10 against rev-vdW-DF2": {"on_each_member's_sign": {"agree": 0, "disagree": 0, "too_close_to_tell": 3}, "on_each_pair's_order": {"agree": 0, "disagree": 0, "too_close_to_tell": 3}, "mean_difference": 0.0, "mean_absolute_difference_as_percent_of_the_mean_size": null, "mean_absolute_difference_in_changes_between_members_as_percent_of_their_mean_size": null}, "optB88-vdW against rev-vdW-DF2": {"on_each_member's_sign": {"agree": 0, "disagree": 0, "too_close_to_tell": 3}, "on_each_pair's_order": {"agree": 0, "disagree": 0, "too_close_to_tell": 3}, "mean_difference": 0.0, "mean_absolute_difference_as_percent_of_the_mean_size": null, "mean_absolute_difference_in_changes_between_members_as_percent_of_their_mean_size": null}, "RPBE against rev-vdW-DF2": {"on_each_member's_sign": {"agree": 0, "disagree": 0, "too_close_to_tell": 3}, "on_each_pair's_order": {"agree": 0, "disagree": 0, "too_close_to_tell": 3}, "mean_difference": 0.0, "mean_absolute_difference_as_percent_of_the_mean_size": null, "mean_absolute_difference_in_changes_between_members_as_percent_of_their_mean_size": null}}}]}